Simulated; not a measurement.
{"material": "amorphous Si₅₅Al₄₅ oxynitride with 28% N", "family": "silicate, aluminate and oxynitride glasses", "design": {"Al": 45, "Mg": 0, "Sr": 0, "La": 0, "Y": 0, "Sc": 0, "Ta": 0, "Ti": 0, "nitrogen": 28}, "nominal_atomic_percent": {"Si": 21.51, "Al": 17.6, "O": 43.84, "N": 17.05}, "method": "One small cell of this glass, which a learned potential quenched from the melt. r²SCAN in the DFT code relaxed the atoms without spin, in a cell whose volume the potential had set, and HSE06 was run on the result. A gap lies between a cell's highest filled and lowest empty levels at Γ, so tail and defect states count. The formation energy is from the elements' crystals and O₂ and N₂ molecules, with no correction. The quench is many orders of magnitude faster than any real melt's, and the glass has no hydrogen or pores, so a deposited film may be denser or lighter. This composition may crystallise, unmix or lose nitrogen when it is really melted.", "check_against_measurements": "None of these values has been checked against measurements.", "atoms_in_the_cell": {"Al": 14, "N": 14, "O": 36, "Si": 18}, "shows_crystalline_order": false, "formation_energy_ev_per_atom": -2.393, "r2scan_gap_ev": 3.47, "hse06_gap_ev": 4.394, "relaxation": {"converged": true, "steps": 5, "energy_change_ev": -0.121, "largest_force_left_ev_per_angstrom": 0.03}, "structure_from_the_learned_potential": {"cubic_cell_side_angstrom": 10.013, "positions_angstrom": {"Al": [[1.557, 8.352, 0.669], [2.492, 3.296, 2.17], [7.535, 5.806, 1.157], [5.02, 0.162, 8.295], [8.056, 3.958, 8.748], [9.772, 9.415, 5.443], [5.281, 8.581, 3.81], [5.683, 2.977, 8.963], [3.221, 2.407, 6.877], [4.821, 1.457, 3.913], [1.763, 1.604, 9.968], [7.114, 3.344, 4.614], [6.508, 8.764, 0.711], [7.95, 7.724, 3.541]], "N": [[3.586, 4.818, 1.624], [5.518, 6.792, 7.061], [8.278, 0.221, 4.855], [2.402, 6.978, 1.5], [9.77, 3.562, 8.276], [0.686, 5.17, 5.336], [6.676, 7.047, 9.992], [6.726, 0.045, 7.483], [6.384, 4.62, 8.582], [2.65, 6.614, 6.787], [3.856, 8.383, 5.066], [1.616, 5.467, 9.26], [5.133, 9.9, 0.101], [6.934, 9.103, 2.622]], "O": [[8.783, 3.567, 4.257], [1.419, 9.658, 5.779], [8.864, 4.809, 0.19], [4.315, 2.996, 3.108], [6.628, 1.929, 3.407], [6.421, 4.68, 2.013], [6.133, 4.76, 5.002], [5.287, 2.851, 0.609], [0.575, 2.461, 5.855], [1.25, 3.339, 0.651], [3.095, 1.917, 1.136], [3.021, 3.969, 6.202], [3.481, 1.252, 5.469], [6.806, 2.28, 5.986], [7.982, 9.831, 9.898], [9.388, 7.717, 4.908], [0.016, 8.812, 1.352], [8.066, 5.867, 6.234], [8.785, 0.998, 2.206], [4.548, 1.953, 8.014], [4.168, 6.189, 9.292], [1.619, 8.074, 8.971], [4.266, 0.175, 2.758], [8.39, 6.534, 2.444], [4.775, 7.258, 2.73], [9.287, 0.895, 7.545], [7.39, 2.241, 8.94], [1.375, 3.274, 3.485], [1.857, 1.887, 8.062], [5.701, 0.15, 4.882], [0.07, 6.892, 7.314], [0.137, 1.069, 9.987], [3.042, 5.763, 4.15], [6.596, 7.416, 4.693], [2.47, 9.854, 0.575], [3.767, 9.235, 7.333]], "Si": [[0.405, 4.333, 9.662], [2.952, 5.86, 0.303], [5.08, 3.843, 1.837], [9.578, 6.333, 5.883], [6.924, 0.659, 5.883], [1.506, 6.765, 8.081], [3.036, 9.675, 5.757], [0.305, 2.224, 7.433], [5.764, 6.201, 8.784], [2.409, 5.35, 5.612], [3.463, 6.355, 2.691], [7.623, 0.566, 3.26], [6.508, 6.133, 5.757], [9.292, 0.142, 0.93], [3.914, 0.407, 1.158], [0.313, 3.599, 4.654], [4.054, 7.591, 6.575], [7.899, 0.741, 8.473]]}}, "structure_relaxed_by_dft": {"cubic_cell_side_angstrom": 10.013, "positions_angstrom": {"Al": [[1.558, 8.348, 0.655], [2.493, 3.325, 2.169], [7.554, 5.81, 1.199], [5.008, 0.148, 8.294], [8.054, 3.962, 8.795], [9.764, 9.414, 5.447], [5.291, 8.552, 3.814], [5.678, 2.985, 8.936], [3.203, 2.407, 6.866], [4.86, 1.451, 3.863], [1.743, 1.62, 10.0], [7.115, 3.379, 4.57], [6.482, 8.729, 0.728], [7.953, 7.715, 3.556]], "N": [[3.601, 4.828, 1.631], [5.526, 6.796, 7.072], [8.279, 0.235, 4.847], [2.421, 6.992, 1.487], [9.76, 3.578, 8.276], [0.685, 5.16, 5.352], [6.676, 7.026, 0.007], [6.712, 0.057, 7.467], [6.39, 4.617, 8.579], [2.651, 6.613, 6.794], [3.865, 8.369, 5.058], [1.615, 5.478, 9.265], [5.11, 9.872, 0.101], [6.94, 9.09, 2.622]], "O": [[8.788, 3.578, 4.234], [1.415, 9.607, 5.786], [8.872, 4.827, 0.197], [4.345, 3.0, 3.108], [6.64, 1.921, 3.366], [6.437, 4.674, 2.044], [6.13, 4.781, 5.004], [5.281, 2.883, 0.578], [0.554, 2.458, 5.857], [1.236, 3.343, 0.668], [3.098, 1.935, 1.138], [3.032, 3.976, 6.204], [3.454, 1.229, 5.492], [6.792, 2.295, 5.938], [7.99, 9.82, 9.882], [9.386, 7.728, 4.928], [0.008, 8.793, 1.324], [8.075, 5.855, 6.202], [8.811, 0.972, 2.203], [4.531, 1.939, 8.01], [4.178, 6.17, 9.3], [1.639, 8.088, 8.95], [4.259, 0.179, 2.741], [8.421, 6.519, 2.488], [4.787, 7.243, 2.722], [9.268, 0.916, 7.541], [7.383, 2.238, 8.941], [1.392, 3.264, 3.497], [1.843, 1.9, 8.07], [5.697, 0.164, 4.871], [0.061, 6.881, 7.339], [0.123, 1.085, 9.985], [3.039, 5.775, 4.161], [6.6, 7.43, 4.707], [2.443, 9.876, 0.577], [3.756, 9.202, 7.342]], "Si": [[0.406, 4.347, 9.672], [2.96, 5.859, 0.311], [5.093, 3.851, 1.829], [9.582, 6.333, 5.898], [6.914, 0.678, 5.868], [1.51, 6.771, 8.083], [3.034, 9.654, 5.768], [0.297, 2.241, 7.439], [5.775, 6.193, 8.804], [2.403, 5.353, 5.611], [3.463, 6.356, 2.693], [7.634, 0.557, 3.24], [6.517, 6.145, 5.762], [9.295, 0.129, 0.911], [3.894, 0.412, 1.151], [0.31, 3.601, 4.647], [4.064, 7.578, 6.575], [7.885, 0.738, 8.475]]}}, "run_times": ["a learned potential's quench at 7 K/ps in LAMMPS, 4 melts to a run, 4 runs (399 atoms): 4,102 to 4,441 s each on 4 vCPUs (AMD EPYC).", "a learned potential's quench of 6 small cells in LAMMPS (82 atoms): 228 s on 4 vCPUs (AMD EPYC).", "r²SCAN relaxation, 6 runs (79 to 82 atoms): 24 to 34 s each on 16 vCPUs (AMD EPYC).", "r²SCAN single point, 6 runs (79 to 82 atoms): 8 to 11 s each on 16 vCPUs (AMD EPYC).", "HSE06 single point, 6 runs (79 to 82 atoms): 17 to 22 s each on 16 vCPUs (AMD EPYC)."]}